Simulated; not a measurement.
{"series": "Adsorption of C2H4 on rutile TiO₂(110)", "what_changes": "how the surface is ended", "about": "These values are gathered from the members' own records, and the series may have further members that aren't given here. A pair of members is compared in the methods that have both. The methods disagree on it if two put it in opposite orders, each by more than any stated margin, and it's otherwise too close to tell if one is within that margin. Signs are counted likewise. A percentage is null where the mean size is within the margin. Agreement between methods doesn't show that they're right.", "quantities": [{"quantity": "adsorption energy, in eV", "methods_and_checks": ["Plane-wave PAW DFT, with one adsorbate in a periodic slab's cell. A learned potential proposed the poses, r²SCAN+rVV10 relaxed the best, and the other functionals took its lowest structure, which they relaxed again on metals and left as it was elsewhere, so another form may be lower in them. Each value is for the lowest structure found in which the adsorbate stays whole, counted from the clean slab and the free adsorbate, and is negative for binding. A member that reacted in every start, or in effect in its lowest structure, is missing. Reactions weren't searched for and no barrier was calculated, so a member with no remark on a lower product may be only metastable too. Members can also differ in their cell, as each one's coverage shows, and unlike surfaces in their slab's thickness and in how fully they're ended."], "members": [{"member": "bare rutile TiO₂(110)", "note": "0.9 per nm²; C partly bonded to the surface's Ti at 2.93 Å", "r²SCAN+rVV10": -0.62, "rev-vdW-DF2": -0.51, "RPBE-D3": -0.59, "HSE06-D3": -0.69, "ωB97M-V": -0.65}, {"member": "chlorinated rutile TiO₂(110), with 2.6 terminal Cl and 2.6 bridging Cl per nm²", "note": "0.9 per nm²; C partly bonded to the surface's Ti at 2.96 Å; its class is unchecked against measurements", "r²SCAN+rVV10": -0.54, "rev-vdW-DF2": -0.43, "RPBE-D3": -0.51, "HSE06-D3": -0.61, "ωB97M-V": -0.59}, {"member": "fluorinated rutile TiO₂(110), with 5.2 terminal F and 5.2 bridging F per nm²", "note": "0.9 per nm²; no bond to the surface; counted from a metastable form of the clean slab; its class is unchecked against measurements", "r²SCAN+rVV10": -0.23, "rev-vdW-DF2": -0.2, "RPBE-D3": -0.24, "HSE06-D3": -0.29, "ωB97M-V": -0.23}], "agreement": {"margin": 0.05, "all methods": {"on_each_member's_sign": {"agree": 3, "disagree": 0}, "on_each_pair's_order": {"agree": 3, "disagree": 0}}, "rev-vdW-DF2 against r²SCAN+rVV10": {"on_each_member's_sign": {"agree": 3, "disagree": 0}, "on_each_pair's_order": {"agree": 3, "disagree": 0}, "mean_difference": 0.0833, "mean_absolute_difference_as_percent_of_the_mean_size": 18.0, "mean_absolute_difference_in_changes_between_members_as_percent_of_their_mean_size": 20.5}, "RPBE-D3 against r²SCAN+rVV10": {"on_each_member's_sign": {"agree": 3, "disagree": 0}, "on_each_pair's_order": {"agree": 3, "disagree": 0}, "mean_difference": 0.0167, "mean_absolute_difference_as_percent_of_the_mean_size": 5.0, "mean_absolute_difference_in_changes_between_members_as_percent_of_their_mean_size": 10.3}, "HSE06-D3 against r²SCAN+rVV10": {"on_each_member's_sign": {"agree": 3, "disagree": 0}, "on_each_pair's_order": {"agree": 3, "disagree": 0}, "mean_difference": -0.0667, "mean_absolute_difference_as_percent_of_the_mean_size": 14.4, "mean_absolute_difference_in_changes_between_members_as_percent_of_their_mean_size": 2.6}, "ωB97M-V against r²SCAN+rVV10": {"on_each_member's_sign": {"agree": 3, "disagree": 0}, "on_each_pair's_order": {"agree": 3, "disagree": 0}, "mean_difference": -0.0267, "mean_absolute_difference_as_percent_of_the_mean_size": 5.8, "mean_absolute_difference_in_changes_between_members_as_percent_of_their_mean_size": 12.8}}}]}